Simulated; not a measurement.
{"series": "Adsorption of fluorinating gases on α-cristobalite SiO₂(101) with 2.4 OSiMe₃ and 2.4 OH per nm²", "what_changes": "the gas", "about": "These values are gathered from the members' own records, and the series may have further members that aren't given here. A pair of members is compared in the methods that have both. The methods disagree on it if two put it in opposite orders, each by more than any stated margin, and it's otherwise too close to tell if one is within that margin. Signs are counted likewise. A percentage is null where the mean size is within the margin. Agreement between methods doesn't show that they're right.", "quantities": [{"quantity": "adsorption energy, in eV", "methods_and_checks": ["Plane-wave PAW DFT, with one adsorbate in a periodic slab's cell. A learned potential proposed the poses, r²SCAN+rVV10 relaxed the best, and the other functionals took its lowest structure, which they relaxed again on metals and left as it was elsewhere, so another form may be lower in them. Each value is for the lowest structure found in which the adsorbate stays whole, counted from the clean slab and the free adsorbate, and is negative for binding. A member that reacted in every start, or in effect in its lowest structure, is missing. Reactions weren't searched for and no barrier was calculated, so a member with no remark on a lower product may be only metastable too. Members can also differ in their cell, as each one's coverage shows, and unlike surfaces in their slab's thickness and in how fully they're ended."], "members": [{"member": "HF", "note": "0.6 per nm²; hydrogen-bonded, reaching below the outermost atoms; its class is unchecked against measurements", "r²SCAN+rVV10": -0.68, "rev-vdW-DF2": -0.63, "RPBE-D3": -0.5, "HSE06-D3": -0.61, "ωB97M-V": -0.61}, {"member": "F2", "note": "0.6 per nm²; no bond to the surface, reaching below the outermost atoms; the search also met a lower product of a reaction, at -6.67 eV in r²SCAN+rVV10; its class is unchecked against measurements", "r²SCAN+rVV10": -0.26, "rev-vdW-DF2": -0.23, "RPBE-D3": -0.15, "HSE06-D3": -0.05, "ωB97M-V": -0.11}, {"member": "NF3", "note": "0.6 per nm²; no bond to the surface, reaching below the outermost atoms; the search also met a lower product of a reaction, at -3.70 eV in r²SCAN+rVV10; its class is unchecked against measurements", "r²SCAN+rVV10": -0.31, "rev-vdW-DF2": -0.19, "RPBE-D3": -0.07, "HSE06-D3": -0.13, "ωB97M-V": -0.28}, {"member": "SF4", "note": "0.6 per nm²; hydrogen-bonded, reaching below the outermost atoms; the search also met a lower product of a reaction, at -2.50 eV in r²SCAN+rVV10; its class is unchecked against measurements; its own record has a doubt", "r²SCAN+rVV10": -0.51, "rev-vdW-DF2": -0.39, "RPBE-D3": -0.23, "HSE06-D3": -0.38, "ωB97M-V": -0.5}, {"member": "SF6", "note": "0.6 per nm²; no bond to the surface; its class is unchecked against measurements", "r²SCAN+rVV10": -0.25, "rev-vdW-DF2": -0.19, "RPBE-D3": -0.19, "HSE06-D3": -0.2, "ωB97M-V": -0.25}, {"member": "ClF3", "note": "0.6 per nm²; hydrogen-bonded, reaching below the outermost atoms; the search also met a lower product of a reaction, at -9.17 eV in r²SCAN+rVV10; its class is unchecked against measurements; its own record has a doubt", "r²SCAN+rVV10": -0.71, "rev-vdW-DF2": -0.66, "RPBE-D3": -0.47, "HSE06-D3": -0.54, "ωB97M-V": -0.6}, {"member": "XeF2", "note": "0.6 per nm²; hydrogen-bonded, reaching below the outermost atoms; the search also met a lower product of a reaction, at -5.41 eV in r²SCAN+rVV10; its class is unchecked against measurements; its own record has a doubt", "r²SCAN+rVV10": -0.61, "rev-vdW-DF2": -0.49, "RPBE-D3": -0.37, "HSE06-D3": -0.55, "ωB97M-V": -0.64}], "agreement": {"margin": 0.05, "all methods": {"on_each_member's_sign": {"agree": 6, "disagree": 0, "too_close_to_tell": 1}, "on_each_pair's_order": {"agree": 14, "disagree": 2, "too_close_to_tell": 5}}, "rev-vdW-DF2 against r²SCAN+rVV10": {"on_each_member's_sign": {"agree": 7, "disagree": 0}, "on_each_pair's_order": {"agree": 17, "disagree": 0, "too_close_to_tell": 4}, "mean_difference": 0.0786, "mean_absolute_difference_as_percent_of_the_mean_size": 16.5, "mean_absolute_difference_in_changes_between_members_as_percent_of_their_mean_size": 19.0}, "RPBE-D3 against r²SCAN+rVV10": {"on_each_member's_sign": {"agree": 7, "disagree": 0}, "on_each_pair's_order": {"agree": 16, "disagree": 1, "too_close_to_tell": 4}, "mean_difference": 0.193, "mean_absolute_difference_as_percent_of_the_mean_size": 40.5, "mean_absolute_difference_in_changes_between_members_as_percent_of_their_mean_size": 38.9}, "HSE06-D3 against r²SCAN+rVV10": {"on_each_member's_sign": {"agree": 6, "disagree": 0, "too_close_to_tell": 1}, "on_each_pair's_order": {"agree": 16, "disagree": 1, "too_close_to_tell": 4}, "mean_difference": 0.124, "mean_absolute_difference_as_percent_of_the_mean_size": 26.1, "mean_absolute_difference_in_changes_between_members_as_percent_of_their_mean_size": 32.5}, "ωB97M-V against r²SCAN+rVV10": {"on_each_member's_sign": {"agree": 7, "disagree": 0}, "on_each_pair's_order": {"agree": 15, "disagree": 0, "too_close_to_tell": 6}, "mean_difference": 0.0486, "mean_absolute_difference_as_percent_of_the_mean_size": 12.0, "mean_absolute_difference_in_changes_between_members_as_percent_of_their_mean_size": 32.5}}}]}